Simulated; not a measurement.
{"series": "Adsorption of Cl on bare silicides and aluminides, beyond DFT", "what_changes": "the compound", "about": "These values are gathered from the members' own records, and the series may have further members that aren't given here. A pair of members is compared in the methods that have both. The methods disagree on it if two put it in opposite orders, each by more than any stated margin, and it's otherwise too close to tell if one is within that margin. Signs are counted likewise. A percentage is null where the mean size is within the margin. Agreement between methods doesn't show that they're right.", "quantities": [{"quantity": "adsorption energy, in eV", "methods_and_checks": ["Plane-wave PAW DFT, with one adsorbate in a periodic slab's cell. A learned potential proposed the poses, r²SCAN+rVV10 relaxed the best, and the other functionals took its lowest structure, which they relaxed again on metals and left as it was elsewhere, so another form may be lower in them. Each value is for the lowest structure found in which the adsorbate stays whole, counted from the clean slab and the free adsorbate, and is negative for binding. A member that reacted in every start, or in effect in its lowest structure, is missing. Reactions weren't searched for and no barrier was calculated, so a member with no remark on a lower product may be only metastable too. Members can also differ in their cell, as each one's coverage shows, and unlike surfaces in their slab's thickness and in how fully they're ended. The methods beyond DFT are single points on r²SCAN+rVV10's structures. The RPA takes the whole slab and PBEsol's orbitals, and rSE adds renormalised single excitations. A CCSD(T)-corrected value is RPA+rSE's on the slab, or failing that r²SCAN+rVV10's, plus CCSD(T)'s difference from it on a capped cluster."], "members": [{"member": "bare C54-TiSi₂(001)", "note": "0.6 per nm²; Cl bonded to the surface's Ti at 2.47 Å, with 3 Si–Ti and 1 Si–Si bonds of the slab opened; counted from another form of the clean slab, 0.41 eV below its first in r²SCAN+rVV10; counted from a metastable form of the clean slab; in r²SCAN+rVV10 its class is unchecked against measurements; its own record has a doubt; in RPA its class is unchecked against measurements", "RPA": -3.83, "r²SCAN+rVV10": -4.22, "rev-vdW-DF2": -4.25, "optB88-vdW": -4.27, "RPBE": -3.74}, {"member": "bare NiSi(010), in the setting Pnma, whose b is the shortest axis", "note": "0.9 per nm²; Cl bonded to the surface's Si at 2.09 Å; counted from a metastable form of the clean slab; in r²SCAN+rVV10 its class is unchecked against measurements; its own record has a doubt; in RPA its class is unchecked against measurements", "RPA": -3.37, "r²SCAN+rVV10": -3.91, "rev-vdW-DF2": -3.75, "vdW-DF2": -3.26, "RPBE": -3.43}], "agreement": {"margin": 0.05, "all methods": {"on_each_member's_sign": {"agree": 2, "disagree": 0}, "on_each_pair's_order": {"agree": 1, "disagree": 0}}, "r²SCAN+rVV10 against RPA": {"on_each_member's_sign": {"agree": 2, "disagree": 0}, "on_each_pair's_order": {"agree": 1, "disagree": 0}, "mean_difference": -0.465, "mean_absolute_difference_as_percent_of_the_mean_size": 12.9, "mean_absolute_difference_in_changes_between_members_as_percent_of_their_mean_size": 32.6}, "rev-vdW-DF2 against RPA": {"on_each_member's_sign": {"agree": 2, "disagree": 0}, "on_each_pair's_order": {"agree": 1, "disagree": 0}, "mean_difference": -0.4, "mean_absolute_difference_as_percent_of_the_mean_size": 11.1, "mean_absolute_difference_in_changes_between_members_as_percent_of_their_mean_size": 8.7}, "RPBE against RPA": {"on_each_member's_sign": {"agree": 2, "disagree": 0}, "on_each_pair's_order": {"agree": 1, "disagree": 0}, "mean_difference": 0.015, "mean_absolute_difference_as_percent_of_the_mean_size": 2.1, "mean_absolute_difference_in_changes_between_members_as_percent_of_their_mean_size": 32.6}}}]}